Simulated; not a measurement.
{"subject": "a clean grain boundary", "material": "TiC (rock salt)", "boundary": "Σ17 (410)[001] symmetric tilt boundary", "method": "Plane-wave PAW DFT in our DFT code, at 0 K, without vibrations or spin–orbit coupling. The cell is a periodic bicrystal of 92 atoms, with two equivalent boundaries about 13 Å apart. r²SCAN relaxed its atoms (to 0.01 eV/Å, from a shaken start in place of the program's test for saddles) and its third vector, with the other two held at r²SCAN's bulk lattice. The boundary's energy is the bicrystal's excess over the perfect crystal, on the same k-points in the plane. The work of separation is the energy to part one boundary into two faces in the same repeat, so it has no plastic work and no larger reconstruction. The faces are as the cut leaves them, and may keep part of the boundary. r²SCAN relaxed the faces on a coarser mesh, and their energy is on the bicrystal's. The values in PBEsol and RPBE are single points on r²SCAN's structures, scaled evenly to each method's own bulk volume. The bicrystal's mesh has 90 k-points, a Gaussian smearing of 0.15 eV is extrapolated to none, and the smooth cutoff's middle is 450 eV in r²SCAN, 450 eV in PBEsol and 450 eV in RPBE. The search for lower electronic states was on for these energies.", "search": "Potentials only proposed the structures. 1,460 trials, many with annealing, varied the grains' slide and the boundary's number of atoms, in repeats of up to 2 coincidence cells, at the crystal's own composition. Most ran on the learned potential NEP89, and the learned potential PET-MAD ranked the best. The first two searches, which were independent, ended on the same energy. r²SCAN relaxed 6 candidates, and this is the lowest that ended soundly, or the simplest within 0.003 J/m² plus 0.7% of it. The cut is the weakest that the potential found among 64 flat and wavy ones.", "lab_check": "Our energies of conducting compounds' boundaries have no lab check, as we found no usable measurement.", "our_tests": "These are of samples from all our crystals. Of 62 boundaries searched again, about three times as long and from other seeds, 4 fell by 3 to 5% in energy and no other by over 1%. In 30, grains 1.7 times as thick changed the energy by 1.3% on average (at most 6.5%), and the excess volume by 0.03 Å (10% of its mean). Relaxing 13 again, with no symmetry and the program's own tolerances and test for saddles, left 12 within 0.5%, while one grain of the other transformed. On six, VASP's r²SCAN was within 3% of our DFT code's in the work of separation, and in the energy within 4%, or 0.003 J/m² for a twin of 0.02.", "doubts": ["Its work of separation is an upper bound, as a larger repeat or a further search may find a weaker cut."], "geometry": {"relation": "The upper grain is the lower one turned by 180° about the boundary's normal.", "disorientation_deg": 28.1, "lower_grain's_directions": {"x": "[001]", "y": "[1-40]"}, "r²SCAN_lattice_constants_A": [4.328, 4.328, 4.328], "in_series": ["symmetric tilt about [001], at 28.1° (the tilt angle, which is 0° on (100))"]}, "boundary_energy_J_m2": {"r²SCAN": 2.643, "PBEsol": 2.646, "RPBE": 2.286}, "work_of_separation_J_m2": {"r²SCAN": 2.07, "PBEsol": 2.25, "RPBE": 1.49}, "agreement": "The methods agree on the sign of the boundary's energy, and span 14% of r²SCAN's value. The methods agree on the sign of the work of separation, and span 37% of r²SCAN's value.", "r²SCAN_plain_faces": {"about": "r²SCAN relaxed the perfect crystal's slab, 14 Å thick or more and in its smallest repeat, at the flat cut on this plane that the potential found weakest. Where the grains' planes differ, it's the mean of their two slabs. The work to those faces is the work of that cleaving less the boundary's energy.", "work_of_cleaving_the_perfect_crystal_J_m2": 4.8, "work_of_separation_to_those_faces_J_m2": 2.16}, "r²SCAN_form": {"about": "A bond joins unlike atoms within 2.7 Å, so any between like atoms go uncounted. An atom is disturbed if its nearest shells, of twelve or more atoms, lie, as a root mean square, over a tenth of the shortest bond from their places in either grain. A hole's radius is the distance from its middle to the nearest nucleus. Counts are for one boundary.", "excess_volume_A3_per_A2": 0.47, "repeat_in_coincidence_cells": 1, "repeat's_area_A2": 38.6, "the_boundary's_plane_is": "no mirror or glide plane", "disturbed_atoms_per_nm2": 54.4, "net_bonds_missing_per_nm2": 15.5, "bonds_cut_in_separation_per_nm2": 23.3, "shortest_distances_A": {"bicrystal": {"C–C": 1.4, "C–Ti": 1.98, "Ti–Ti": 2.81}, "bulk": {"C–C": 3.06, "C–Ti": 2.16, "Ti–Ti": 3.06}}, "roomiest_hole's_radius_A": {"bicrystal": 2.1, "bulk": 1.87}}, "r²SCAN_sites": {"about": "The 12 most disturbed of the boundary's unlike sites, and then the bulk's.", "columns": ["element", "height_over_the_boundary_A", "in_each_repeat", "bonds", "shortest_bond_A", "mean_bond_A", "voronoi_volume_A3", "bader_charge_e"], "rows": [["C", -0.61, 1, 5, 2.33, 2.5, 9.4, -0.77], ["Ti", -0.61, 1, 3, 1.98, 2.0, 13.3, 1.37], ["C", 0.67, 1, 4, 2.16, 2.19, 10.2, -1.12], ["Ti", 0.8, 1, 5, 2.02, 2.15, 11.7, 1.67], ["C", -0.72, 1, 6, 2.01, 2.23, 11.3, -1.88], ["C", -1.95, 1, 5, 2.14, 2.17, 8.5, -1.25], ["Ti", -0.7, 1, 5, 2.11, 2.21, 12.7, 1.7], ["C", -1.09, 1, 5, 2.11, 2.23, 12.6, -1.87], ["Ti", -1.3, 1, 6, 2.13, 2.23, 11.8, 1.81], ["Ti", -2.07, 1, 6, 2.0, 2.17, 10.6, 1.66], ["C", 1.24, 1, 6, 2.0, 2.15, 9.9, -1.91], ["C", -2.48, 1, 6, 1.98, 2.14, 9.8, -1.92], ["Ti", "bulk", null, 6, 2.16, 2.16, 10.1, 1.79], ["C", "bulk", null, 6, 2.16, 2.16, 10.1, -1.79]]}, "r²SCAN_other_forms": [{"repeat_in_coincidence_cells": 2, "boundary_energy_J_m2": 2.728, "excess_volume_A3_per_A2": 0.48}, {"repeat_in_coincidence_cells": 2, "boundary_energy_J_m2": 2.733, "excess_volume_A3_per_A2": 0.28}], "r²SCAN_structure": {"about": "The relaxed bicrystal, in Cartesian Å. One boundary lies at z = 12.54, and the other at about 0.", "cell": [[4.328, 0.0, 0.0], [-2.164, 8.922, 0.0], [0.0, 0.0, 25.075]], "atoms": ["C 1.10 2.18 0.67", "Ti 3.25 2.13 0.80", "C 3.22 0.10 1.24", "Ti 1.09 0.03 1.33", "C -1.09 6.81 1.57", "Ti 1.07 6.75 1.75", "C 1.08 4.80 2.27", "Ti -1.09 4.82 2.36", "C 3.24 2.72 2.73", "Ti 1.07 2.73 2.76", "C 1.08 0.56 3.29", "Ti 3.24 0.56 3.36", "C 1.08 7.39 3.80", "Ti -1.09 7.40 3.85", "C -1.09 5.30 4.34", "Ti 1.07 5.31 4.39", "C 1.07 3.21 4.89", "Ti 3.24 3.20 4.90", "C 3.24 1.12 5.39", "Ti 1.08 1.13 5.40", "C -1.09 7.92 5.90", "Ti 1.07 7.92 5.91", "Ti -1.09 5.82 6.45", "C 1.08 5.82 6.45", "Ti 1.08 3.73 6.97", "C 3.24 3.74 7.01", "Ti 3.24 1.65 7.49", "C 1.08 1.64 7.51", "Ti -1.09 8.46 7.94", "C 1.07 8.47 8.00", "Ti 1.09 6.33 8.52", "C -1.09 6.33 8.54", "Ti 3.24 4.22 9.08", "C 1.07 4.26 9.18", "Ti 1.08 2.19 9.57", "C 3.24 2.17 9.68", "Ti 3.23 0.04 9.97", "C 1.08 0.02 10.05", "Ti -1.10 6.85 10.47", "C 1.05 6.88 10.59", "Ti 1.07 4.79 11.24", "C -1.08 4.85 11.45", "C 1.07 2.66 11.82", "Ti 3.23 2.78 11.84", "Ti 0.99 0.65 11.92", "C 1.42 7.20 11.93", "C 1.07 6.75 13.21", "Ti -1.09 6.80 13.33", "C -1.06 8.82 13.78", "Ti 1.08 8.89 13.87", "C 3.25 2.11 14.11", "Ti 1.09 2.17 14.29", "C 1.09 4.13 14.81", "Ti 3.25 4.10 14.90", "C -1.08 6.20 15.27", "Ti 1.10 6.19 15.30", "C 1.09 8.36 15.83", "Ti -1.07 8.36 15.89", "C 1.09 1.53 16.34", "Ti 3.25 1.52 16.39", "C 3.25 3.62 16.87", "Ti 1.09 3.61 16.92", "C 1.09 5.71 17.42", "Ti -1.08 5.72 17.44", "C -1.07 7.80 17.93", "Ti 1.09 7.79 17.94", "C 3.25 1.00 18.44", "Ti 1.09 1.00 18.45", "Ti 3.25 3.10 18.99", "C 1.09 3.10 18.99", "Ti 1.09 5.19 19.51", "C -1.08 5.19 19.55", "Ti -1.08 7.27 20.02", "C 1.09 7.28 20.04", "Ti 3.25 0.46 20.48", "C 1.09 0.46 20.54", "Ti 1.08 2.59 21.06", "C 3.26 2.59 21.07", "Ti -1.08 4.70 21.62", "C 1.09 4.66 21.72", "Ti 1.08 6.73 22.11", "C -1.07 6.76 22.22", "Ti -1.06 8.88 22.50", "C 1.08 8.90 22.59", "Ti 3.27 2.08 23.00", "C 1.11 2.04 23.13", "Ti 1.09 4.13 23.78", "C 3.24 4.07 23.98", "C 1.10 6.26 24.36", "Ti -1.07 6.14 24.38", "Ti 1.17 8.27 24.46", "C 0.74 1.72 24.47"]}, "run_times": ["search for the boundary's low forms, on the learned potential NEP89 (in LAMMPS) and the learned potential PET-MAD, 2 runs: 928 to 949 s each on 16 vCPUs (Intel Xeon).", "r²SCAN relaxation of the bulk, in our DFT code (2 atoms): 14 s on 16 vCPUs (AMD EPYC).", "r²SCAN relaxation of one form of the boundary, with single points of it and of the perfect crystal, in our DFT code, 3 runs (92 to 96 atoms): 342 to 1,133 s each on 16 vCPUs (Intel Xeon).", "r²SCAN relaxation of one form of the boundary, with single points of it and of the perfect crystal, in our DFT code, 2 runs (180 to 184 atoms): 474 to 547 s each on 32 vCPUs (AMD EPYC, Intel Xeon).", "r²SCAN relaxation of one form of the boundary, with single points of it and of the perfect crystal, in our DFT code (180 atoms): 35 s on one H100.", "r²SCAN single points of the bicrystal and the perfect crystal, in our DFT code (92 atoms): 1,432 s on 16 vCPUs (Intel Xeon).", "search for the weakest cut, on the learned potential PET-MAD (92 atoms): 167 s on 16 vCPUs (Intel Xeon).", "r²SCAN relaxation and single point of the cleaved cell, in our DFT code, 2 runs (54 to 92 atoms): 19 to 52 s each on one H100.", "PBEsol relaxation of the bulk, in our DFT code (2 atoms): 14 s on 16 vCPUs (AMD EPYC).", "PBEsol single points of the bicrystal and the perfect crystal, in our DFT code (92 atoms): 27 s on one H100.", "PBEsol single point of the cleaved cell, in our DFT code (92 atoms): 24 s on one H100.", "RPBE relaxation of the bulk, in our DFT code (2 atoms): 12 s on 16 vCPUs (AMD EPYC).", "RPBE single points of the bicrystal and the perfect crystal, in our DFT code (92 atoms): 24 s on one H100.", "RPBE single point of the cleaved cell, in our DFT code (92 atoms): 23 s on one H100.", "r²SCAN single points of the bicrystal and the perfect crystal, in our DFT code, 2 runs (180 atoms): 53 to 121 s each on one H100.", "search for the perfect crystal's weakest flat cut, on the learned potential PET-MAD (54 atoms): 27 s on 8 vCPUs (AMD EPYC)."]}